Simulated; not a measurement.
{"series": "Wet etching by water, helped by acetic acid, with 3 further water molecules: SiF–NHSiH₃, with F or NHSiH₃ on the centre", "what_changes": "the number of NHSiH₃ groups on the centre", "about": "These values are gathered from the members' own records, and the series may have further members that aren't given here. A pair of members is compared in the methods that have both. The methods disagree on it if two put it in opposite orders, each by more than any stated margin, and it's otherwise too close to tell if one is within that margin. Signs are counted likewise. A percentage is null where the mean size is within the margin. Agreement between methods doesn't show that they're right.", "quantities": [{"quantity": "the free-energy barrier at 25 °C, in kJ/mol, as the largest rise from the separate reactants, their complex or an intermediate", "methods_and_checks": ["Each cluster is a free molecule, whose name gives the bond that breaks after a dash, or as atoms 1 and 2 of its SMILES, and one step's rate isn't a film's etch rate. The functionals' values are def2-TZVPD single points by PySCF 2.15.1, in SMD water unless another continuum is named, on B3LYP-D4's structures, which a learned potential proposed, and with B3LYP-D4's vibrations. Any CCSD(T) is Psi4 1.11's DLPNO, with MP2's correction to the basis limit and ωB97M-V's solvation. The separate reactants are the cluster alone, and the etchant with its waters, each at 1 mol/L but for water, which is pure. Every method's barrier is along the path whose top is the lowest found by ωB97M-V, though it may start from a minimum beside that path, and every method's highest free energy is on that same path, which needn't be the lowest by the other methods. These calculations missed their check against measurements. ωB97M-V's barriers are 13 kJ/mol (17%) off on average for molecules in water, and order 49 of 53 clearly different pairs rightly, but its differences are about as far off as the measured ones are large. Against films' etch rates it's 27 kJ/mol (30%) off for Si, Ge and their compounds, and 44 (54%) too low for metals' oxides. It orders only 24 of 35 clear pairs of films rightly, and wrongly makes nitride faster than silica in dilute HF, and Ge slower than Si in H₂O₂.", "Water's own path also runs in such a bath, so a barrier above water's doesn't mean that this etchant slows the step."], "members": [{"member": "SiF₃–NHSiH₃", "note": "Associative. Its record lists a doubt.", "ωB97M-V": 31.2, "PBE0-D3(BJ)": 32.7, "r²SCAN-D4": 29.7, "LC-ωPBE-D3(BJ)": 35.1, "ωB97M-V in C-PCM": 41.6}, {"member": "Si(NHSiH₃)₂F–NHSiH₃", "note": "Associative.", "ωB97M-V": 47.2, "PBE0-D3(BJ)": 51.4, "r²SCAN-D4": 43.6, "LC-ωPBE-D3(BJ)": 52.4, "ωB97M-V in C-PCM": 57.9}], "agreement": {"margin": 4.0, "all methods": {"on_each_member's_sign": {"agree": 2, "disagree": 0}, "on_each_pair's_order": {"agree": 1, "disagree": 0}}, "PBE0-D3(BJ) against ωB97M-V": {"on_each_member's_sign": {"agree": 2, "disagree": 0}, "on_each_pair's_order": {"agree": 1, "disagree": 0}, "mean_difference": 2.85, "mean_absolute_difference_as_percent_of_the_mean_size": 7.3, "mean_absolute_difference_in_changes_between_members_as_percent_of_their_mean_size": 16.9}, "r²SCAN-D4 against ωB97M-V": {"on_each_member's_sign": {"agree": 2, "disagree": 0}, "on_each_pair's_order": {"agree": 1, "disagree": 0}, "mean_difference": -2.55, "mean_absolute_difference_as_percent_of_the_mean_size": 6.5, "mean_absolute_difference_in_changes_between_members_as_percent_of_their_mean_size": 13.1}, "LC-ωPBE-D3(BJ) against ωB97M-V": {"on_each_member's_sign": {"agree": 2, "disagree": 0}, "on_each_pair's_order": {"agree": 1, "disagree": 0}, "mean_difference": 4.55, "mean_absolute_difference_as_percent_of_the_mean_size": 11.6, "mean_absolute_difference_in_changes_between_members_as_percent_of_their_mean_size": 8.1}, "ωB97M-V in C-PCM against ωB97M-V": {"on_each_member's_sign": {"agree": 2, "disagree": 0}, "on_each_pair's_order": {"agree": 1, "disagree": 0}, "mean_difference": 10.5, "mean_absolute_difference_as_percent_of_the_mean_size": 26.9, "mean_absolute_difference_in_changes_between_members_as_percent_of_their_mean_size": 1.9}}}, {"quantity": "the path's highest free energy above the separate reactants at 25 °C, in kJ/mol", "methods_and_checks": ["Each cluster is a free molecule, whose name gives the bond that breaks after a dash, or as atoms 1 and 2 of its SMILES, and one step's rate isn't a film's etch rate. The functionals' values are def2-TZVPD single points by PySCF 2.15.1, in SMD water unless another continuum is named, on B3LYP-D4's structures, which a learned potential proposed, and with B3LYP-D4's vibrations. Any CCSD(T) is Psi4 1.11's DLPNO, with MP2's correction to the basis limit and ωB97M-V's solvation. The separate reactants are the cluster alone, and the etchant with its waters, each at 1 mol/L but for water, which is pure. Every method's barrier is along the path whose top is the lowest found by ωB97M-V, though it may start from a minimum beside that path, and every method's highest free energy is on that same path, which needn't be the lowest by the other methods. These calculations missed their check against measurements. ωB97M-V's barriers are 13 kJ/mol (17%) off on average for molecules in water, and order 49 of 53 clearly different pairs rightly, but its differences are about as far off as the measured ones are large. Against films' etch rates it's 27 kJ/mol (30%) off for Si, Ge and their compounds, and 44 (54%) too low for metals' oxides. It orders only 24 of 35 clear pairs of films rightly, and wrongly makes nitride faster than silica in dilute HF, and Ge slower than Si in H₂O₂.", "Water's own path also runs in such a bath, so a barrier above water's doesn't mean that this etchant slows the step."], "members": [{"member": "SiF₃–NHSiH₃", "ωB97M-V": 31.2, "PBE0-D3(BJ)": 32.7, "r²SCAN-D4": 29.7, "LC-ωPBE-D3(BJ)": 35.1, "ωB97M-V in C-PCM": 41.6}, {"member": "Si(NHSiH₃)₂F–NHSiH₃", "ωB97M-V": 47.2, "PBE0-D3(BJ)": 51.4, "r²SCAN-D4": 43.6, "LC-ωPBE-D3(BJ)": 52.4, "ωB97M-V in C-PCM": 57.9}], "agreement": {"margin": 4.0, "all methods": {"on_each_member's_sign": {"agree": 2, "disagree": 0}, "on_each_pair's_order": {"agree": 1, "disagree": 0}}, "PBE0-D3(BJ) against ωB97M-V": {"on_each_member's_sign": {"agree": 2, "disagree": 0}, "on_each_pair's_order": {"agree": 1, "disagree": 0}, "mean_difference": 2.85, "mean_absolute_difference_as_percent_of_the_mean_size": 7.3, "mean_absolute_difference_in_changes_between_members_as_percent_of_their_mean_size": 16.9}, "r²SCAN-D4 against ωB97M-V": {"on_each_member's_sign": {"agree": 2, "disagree": 0}, "on_each_pair's_order": {"agree": 1, "disagree": 0}, "mean_difference": -2.55, "mean_absolute_difference_as_percent_of_the_mean_size": 6.5, "mean_absolute_difference_in_changes_between_members_as_percent_of_their_mean_size": 13.1}, "LC-ωPBE-D3(BJ) against ωB97M-V": {"on_each_member's_sign": {"agree": 2, "disagree": 0}, "on_each_pair's_order": {"agree": 1, "disagree": 0}, "mean_difference": 4.55, "mean_absolute_difference_as_percent_of_the_mean_size": 11.6, "mean_absolute_difference_in_changes_between_members_as_percent_of_their_mean_size": 8.1}, "ωB97M-V in C-PCM against ωB97M-V": {"on_each_member's_sign": {"agree": 2, "disagree": 0}, "on_each_pair's_order": {"agree": 1, "disagree": 0}, "mean_difference": 10.5, "mean_absolute_difference_as_percent_of_the_mean_size": 26.9, "mean_absolute_difference_in_changes_between_members_as_percent_of_their_mean_size": 1.9}}}]}